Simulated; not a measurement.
{"formula": "Ba3Y2WO9", "space_group": "P-3m1", "property": "Bader charges", "method": {"name": "r²SCAN, with Bader's analysis of the density", "program": "our DFT code", "known_error": "In our tests on over 100 crystals, our DFT code's and VASP's mean charges of an element differed by 0.01 e in the median, and by about 0.3 e at most, in perchlorates, where our DFT code's match a calculation with all the electrons."}, "notes": ["Sites are numbered by element in the order of the structure's list, and are given only where an element's atoms differ by 0.05 e or more.", "A Bader charge is not an oxidation state: in a salt it's usually smaller, and in an alloy it also counts how the atoms share the space.", "Our own script averages the atoms' charges, and gives any maximum of the density on a bond between two like atoms of a non-metal or metalloid to those atoms.", "The values leave out spin–orbit coupling.", "The remaining notes are on the crystal's structure and ground state.", "The gap in r²SCAN is typically 20 to 30% too narrow, by our tests."], "structure": {"cell": {"a": 6.041, "c": 7.373}, "sites": [["Ba", "1a", 0, 0, 0], ["Ba", "2d", "1/3", "2/3", 0.3137], ["Y", "2d", "1/3", "2/3", 0.8285], ["W", "1b", 0, 0, 0.5], ["O", "3e", 0.5, 0, 0], ["O", "6i", 0.1511, 0.8489, 0.6496]], "relaxed_in": "r²SCAN", "starting_structure": "a guess, made by putting other elements into another crystal's structure, and relaxing or resizing it with learned potentials"}, "values": {"mean_charges_e": {"Ba": 1.59, "Y": 2.19, "W": 3.15, "O": -1.37}, "charges_of_unlike_sites_e": {"O1": -1.45, "O2": -1.32}, "mean_basin_volumes_Å3": {"Ba": 23.7, "Y": 11.9, "W": 8.5, "O": 14.4}}, "ground_state": {"method": "r²SCAN", "program": "our DFT code", "energy_above_hull_meV_per_atom": 0, "magnetic_order": "none"}, "run_times": {"this_property": ["Our DFT code, r²SCAN single point with Bader charges (15 atoms, 144 k-points): 21 s on 4 vCPUs (AMD EPYC)."]}}